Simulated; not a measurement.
{"formula": "Cs2Cd2Po2S", "space_group": "C2/m", "property": "band gap", "method": {"name": "HSE06, without phonons or spin–orbit coupling, but for the values that name the coupling", "program": "dft", "known_error": "We have no test against measurement on compounds of Po or At, and in our tests on 56 of Tl, Pb or Bi, HSE06 without spin–orbit coupling missed the measured gap by 0.5 eV on average, and was usually too wide."}, "notes": ["The change that spin–orbit coupling makes to the gap is from HSE06 made self-consistent with it.", "In our tests on 16 gaps under 4 eV, HSE06 with the coupling was 0.2 eV narrower than measured on average, and it can be 1 eV narrower in an ionic crystal.", "The remaining notes are on the crystal's structure and ground state.", "Nearly all the compounds of Po from which the hull is built are copies of like elements' compounds, so a missing competing phase is likelier than usual."], "structure": {"cell": {"a": 14.79, "b": 4.736, "c": 8.998, "beta": 121.5}, "sites": [["Cs", "4i", 0.447, 0, 0.6915], ["Cd", "4i", 0.1866, 0, 0.0703], ["Po", "4i", 0.1878, 0, 0.7358], ["S", "2a", 0, 0, 0]], "relaxed_in": "r²SCAN+rVV10", "starting_structure": "a guess, made by putting other elements into another crystal's structure, with its cell estimated from like compounds, by learned potentials and a fit to DFT's volumes"}, "values": {"band_gap_eV": 1.81, "gap_type": "direct", "valence_top_at": "Γ", "conduction_bottom_at": "Γ", "least_direct_gap_eV": 1.81, "band_gap_with_spin_orbit_eV": 1.19, "least_direct_gap_with_spin_orbit_eV": 1.19}, "ground_state": {"method": "r²SCAN+rVV10", "program": "dft", "energy_above_hull_meV_per_atom": 4, "band_gap_eV": 1.48, "band_gap_with_spin_orbit_eV": 0.97, "magnetic_order": "none"}, "run_times": {"this_property": ["HSE06 single point with band energies (7 atoms, 72 k-points, bands at 3 k-points): 41 s on 16 vCPUs (Intel Xeon).", "HSE06 single point (7 atoms, 24 k-points): 7 s on 16 vCPUs (AMD EPYC).", "HSE06+SOC single point (7 atoms, 24 k-points): 6.0 min on 16 vCPUs (Intel Xeon).", "Together these used 1.8 vCPU-hours."]}}